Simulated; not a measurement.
{"what": "One H atom of 25 eV hits fluorinated monoclinic HfO₂(-111), with 18.3 F per nm², along the normal, as an ion from a plasma would", "aimed_at": "point 1 of an evenly scattered sequence", "series": "Other records change one of the energy, the projectile, the angle, the aim and the surface.", "method": "Born–Oppenheimer dynamics on r²SCAN forces from plane-wave PAW DFT in VASP, at a cutoff of 400 eV, with the PAW files F_GW_new, Hf_sv_GW, O_GW_new and H_GW, the Γ point, Gaussian smearing of 0.08 eV and no dipole correction. Our script moved the atoms by velocity Verlet, with a varying time step. The slab was relaxed in r²SCAN, to forces of 0.04 eV/Å, and starts at rest, with no thermal or zero-point motion. The H arrives as a neutral atom with 25 eV far from the surface, and stands for an ion that has been neutralised on its way in. It starts spin-polarised, and the total spin is free to change. The atoms at the slab's back are on weak springs, with friction and a mass of at least 16 daltons, so that they take up the shock as a deep solid would. Atoms over 4.6 Å to the side of the first contact have a weaker friction, which takes up what would have spread sideways, unless the projectile has touched them or they're off their sites. Spin-polarised states are tried as atoms come loose. They're also tried every 70 steps while a bond is broken. If a trial's state is lower, and the atom or group that gains the moment is loose, that gets the difference back as motion, having been pulled back by too high a state. Otherwise the difference is lost. Whatever comes clear of the slab is taken out of the cell, and its energy is corrected for the rest of its way by calculating it and the slab apart. The run ends 60 fs after the last atom had 1 eV or was on its way out, or at a limit of time or steps. It goes on for up to 510 fs after the hardest collision while a halogen, or a projectile heavier than He, is driven in and most of the energy is potential, since it may then rebound. If a bond has changed, an atom other than H is over 2 Å from its place, or the slab has gained or lost an atom, it's then relaxed with its back held, which is a sudden quench. Any fall to another spin state that VASP made by itself, between trials, counts in the total's error.", "surface": "The slab was cut from the bulk crystal, with 3 trilayers, of which the lowest is held. Some of the top layer's O were each exchanged for two F, at places that were sought with the learned potential PET-MAD and ranked in r²SCAN+rVV10. That layer is an oxyfluoride, with about a quarter of the F below the surface. Its back has the same ending, which is held too. The cell is Hf₃₆O₄₈F₄₈, over 131 Å², and 10.8 Å thick. Here only 45 atoms count as its back, and the rest are free.", "known_errors": "This is one trajectory, and no yield or mean. The first collision changes smoothly with the aim and the energy, but what leaves and what damage stays can change wholly with a shift of a few tenths of an Å, as a real surface's vibrations would bring. The surface is undamaged, where one under a plasma is soon disordered. The electrons stay in their ground state, so an ion's neutralisation energy and any heating of the electrons are left out. Along the part of its path that lies no more than 1 Å outside the slab, Lindhard and Scharff's formula puts the projectile's loss to them at 7.6 eV (30% of its energy), which is only a rough guide for so slow an atom, and ignores the slab's gap, which should lessen it. The usual cells' sizes and frictions were tested with the learned potential NEP89 and a ZBL repulsion, on 780 impacts of Ar at 25 to 75 eV on 13 surfaces, against cells of about 800 to 1,500 atoms, which for the amorphous ones were wider but no deeper. The projectile's fate was the same in 97%, and the energy that it kept differed by a mean 0.4% of the impact's. Where either cell lost an atom off its top, both lost as many in about 70%. The counts of broken bonds differed by 28% of their mean. This sort of impact hasn't been checked against measurements.", "depths": "Depths count down from the host's top, which is the highest atom of its own elements in the slab at rest, outside any loose molecule, and are negative above that. Bonds are judged by distance.", "first_atoms_near_the_line_of_flight_in_r²SCAN": [{"atom": "F", "depth_Å": -0.96, "off_the_line_by_Å": 1.14, "bonded_to": "2 Hf", "its_shortest_bond_Å": 2.0, "Bader_charge_e": -0.71}, {"atom": "Hf", "depth_Å": 0.48, "off_the_line_by_Å": 1.3, "bonded_to": "3 O and 4 F", "its_shortest_bond_Å": 1.96, "Bader_charge_e": 2.69}, {"atom": "O", "depth_Å": 0.09, "off_the_line_by_Å": 1.92, "bonded_to": "3 Hf", "its_shortest_bond_Å": 1.96, "Bader_charge_e": -1.25}, {"atom": "F", "depth_Å": 1.08, "off_the_line_by_Å": 0.93, "bonded_to": "3 Hf", "its_shortest_bond_Å": 2.13, "Bader_charge_e": -0.78}], "outcome_in_r²SCAN": "The H goes right through the slab, and keeps 20.51 eV (82.1% of its energy). Nothing else leaves within 105 fs. No bond is left broken or new.", "the_trajectory_in_r²SCAN": {"fs": 105, "steps": 319, "its_closest_approaches_Å": {"F": 1.03, "Hf": 0.88, "O": 0.58}, "what_came_clear": [{"what": "H", "through": "the back", "clear_after_fs": 43, "kinetic_energy_far_away_eV": 20.51, "degrees_from_the_normal": 33, "turned_by_degrees": 33, "cost_of_the_rest_of_its_way_when_taken_out_eV": 0.02}], "greatest_kinetic_energy_of_one_of_the_slab's_atoms_eV": {"O": {"in_the_trajectory": 1.96, "from_a_head-on_collision_of_two_free_atoms": 5.58}, "Hf": {"in_the_trajectory": 0.45, "from_a_head-on_collision_of_two_free_atoms": 0.56}, "F": {"in_the_trajectory": 0.08, "from_a_head-on_collision_of_two_free_atoms": 4.78}}, "where_the_energy_is_at_the_end_eV": {"the_motion_of_all_that_left": 20.51, "the_motion_of_all_that_stayed": 1.33, "potential_energy": 1.43, "taken_up_by_friction": 1.43, "lost_in_changes_of_electronic_state": 0.0, "lost_by_the_total's_error": 0.3}, "some_steps": {"columns": ["fs", "the projectile's depth, Å", "its kinetic energy, eV", "its nearest atom, Å", "the slab's kinetic energy, eV", "the potential energy, eV"], "rows": [[0.1, -3.54, 25.02, "F 2.82", 0.0, -0.02], [1.0, -2.91, 24.98, "F 2.26", 0.0, 0.02], [2.0, -2.28, 24.73, "F 1.75", 0.0, 0.28], [2.9, -1.65, 23.94, "F 1.34", 0.0, 1.06], [3.8, -1.02, 23.28, "F 1.18", 0.01, 1.72], [4.8, -0.39, 22.69, "F 1.35", 0.03, 2.28], [5.7, 0.23, 20.84, "F 1.31", 0.04, 4.12], [6.7, 0.84, 20.66, "F 1.04", 0.07, 4.26], [14.8, 4.89, 22.76, "O 1.14", 0.3, 1.87], [25.5, 5.24, 14.86, "O 1.10", 1.07, 8.56], [30.4, 4.99, 8.79, "O 0.58", 1.26, 14.55], [34.3, 6.68, 16.14, "F 1.08", 2.6, 5.57], [42.8, 10.71, 20.54, "F 2.87", 1.19, 2.4], [84.1, null, null, null, 1.4, 1.69]]}}, "the_hardest_collision": {"about": "The step with the greatest force on the projectile, before anything had left. Its potential energy counts from the slab at rest and the projectile far away, and is a single point in each method on r²SCAN's structures.", "fs": 30.4, "depth_Å": 4.99, "nearest_atom": "O", "distance_Å": 0.58, "r²SCAN_force_eV_per_Å": 100.4, "the_projectile's_kinetic_energy_eV": 8.79, "potential_energy_eV": {"r²SCAN": 14.54, "r²SCAN+rVV10": 14.5, "PBEsol": 14.37, "RPBE": 14.8}, "the_methods'_spread": "0.43 eV, which is 2% of the impact's energy"}, "starting_structure": {"about": "36 atoms at and beneath the first contact, relaxed in r²SCAN. All places are in Cartesian Å, with x and y from the aim, and z from the host's top. The line of flight crosses x = y = 0 at z = 3.78.", "cell": [[11.87, 0.0, 0.0], [-4.945, 11.033, 0.0], [0.0, 0.0, 24.8]], "r²SCAN_gap_on_these_k-points_eV": 5.22, "atoms": ["F -0.35 3.53 1.78", "F 1.84 -3.21 1.19", "F -3.76 0.47 1.19", "F 0.22 -1.12 0.96", "F 2.80 -0.61 0.89", "F -2.80 3.07 0.89", "F 1.07 1.84 0.64", "F -2.29 -2.15 0.33", "F 3.97 1.53 0.33", "Hf -0.69 3.01 0.00", "Hf -1.35 -4.34 0.00", "O -1.52 1.18 -0.09", "Hf 1.99 -2.06 -0.30", "Hf -3.61 1.62 -0.29", "Hf -1.10 -0.69 -0.48", "F -0.04 -2.76 -0.73", "F 0.62 4.60 -0.72", "Hf 2.21 1.47 -0.98", "Hf -4.06 -2.20 -0.98", "F 0.90 -0.24 -1.08", "O -3.17 -0.35 -1.21", "O 3.09 3.33 -1.21", "O 3.35 -0.26 -1.43", "O -2.25 3.42 -1.43", "O 0.46 2.26 -1.71", "O -1.10 -1.10 -2.42", "O 1.71 -2.06 -2.73", "O -3.90 1.61 -2.73", "O 2.50 1.56 -3.08", "Hf -2.79 -0.16 -3.35", "O -1.51 1.39 -3.54", "Hf 2.99 -0.50 -3.55", "Hf 0.44 2.02 -3.77", "Hf -0.03 -2.00 -3.97", "O 0.94 -0.04 -4.25", "O -1.72 -1.06 -4.89"]}, "run_times": ["r²SCAN relaxation in VASP (132 atoms): 1,731 s on 32 vCPUs (AMD EPYC).", "single points of a free atom or molecule in VASP, in several spin states (r²SCAN) (1 atoms): 30 s on 16 vCPUs (AMD EPYC).", "a leg of a r²SCAN trajectory in VASP, 6 runs (133 atoms): 5,772 to 7,446 s each on 32 vCPUs (AMD EPYC).", "single points in VASP (r²SCAN, r²SCAN+rVV10, PBEsol, RPBE), 2 runs (132 to 133 atoms): 383 to 962 s each on 32 vCPUs (AMD EPYC).", "single points of a free atom or molecule in VASP, in several spin states (r²SCAN, r²SCAN+rVV10, PBEsol, RPBE) (1 atoms): 65 s on 16 vCPUs (AMD EPYC).", "r²SCAN single point in VASP, with Bader's charges by critic2 (132 atoms): 262 s on 32 vCPUs (AMD EPYC)."]}